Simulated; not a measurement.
{"material": "P4/nmm LaOF(100) on Pnma Sr₃GeO(100)", "family": "junctions of semiconductors and insulators", "design": {"substrate": "Sr3GeO", "film": "LaOF", "fit": 1}, "method": "One abrupt interface between two stoichiometric slabs in vacuum, at 0 K, with the film strained to the substrate. Indices are on the axes of each space group's standard setting. Each crystal was relaxed beforehand in r²SCAN+rVV10 in VASP. The learned potential PET-MAD ranked its faces and endings, and with D3 chose the arrangement, and but for magnetic metals and some other magnets set the film's thinning and inner displacements and each slab's far face, which DFT holds as they are. r²SCAN+rVV10 in our DFT code (PAW, 480 eV, dipole correction) relaxed up to 6 Å on each side of the interface, and the same atoms of each slab alone, for up to three pairs of endings. The values are those of the pair with the highest work of separation less the cost of its two cuts, which is the potential's less what the bare slabs gain in DFT. Band edges are those of the unstrained bulk crystals in HSE06, plus any spin–orbit shift from r²SCAN in VASP, lined up by the atoms' potentials in each slab's middle, and followed to the interface along any field there.", "check_against_measurements": {"summary": "The valence offsets were compared with published measurements on 103 pairs, whatever face was measured, and the conduction offsets on 40, many of them derived from measured gaps. They were 0.91 and 0.93 eV off (root mean square). Half of the valence offsets were within 0.38 eV, but 19 missed by over 1 eV, and the worst by 3.9 eV. Sorted afterwards, those with a face that is said to be made neutral by a partly filled plane, or with a warning of a field, did no better than predicting no change, and those with a gap of over 6 eV were about 1.2 eV off. The work and the dipole are unchecked. About a fifth of the library was added after this comparison: most of its magnets, ordered alloys and semimetals, every crystal of over 24 atoms, and those with Pr, Nd or a noble gas.", "properties": {"valence offset": {"bar": "missed, with a mean error in a change of 0.92 eV, against a bar of 0.35 and 1.76 for predicting no change", "least_change_taken_as_resolved": "0.95 eV"}, "conduction offset": {"bar": "missed, with a mean error in a change of 0.70 eV, against a bar of 0.35 and 1.42 for predicting no change", "least_change_taken_as_resolved": "0.95 eV"}}}, "warnings": ["Nothing tests how far the two crystals would react in time, or whether this interface could be grown. Other faces, endings or oxygen contents can give very different values."], "caution": "Some of these results are doubtful; see the notes after them.", "substrate": {"formula": "Sr3GeO", "space_group": "Pnma", "lattice_lengths_A": [7.117, 10.069, 7.128], "face": "(100)", "cells_in_the_ending": 1, "outer_planes_before_relaxing": "Sr, Sr at 0.3 Å, Sr₂Ge₂O₂ at 2.0 Å (the cut goes through a plane of Sr₂, and leaves it partly filled, with Sr)", "on_the_relaxed_bare_face": "each element's outermost atom lies at a depth of 0.0 Å for Sr, 1.3 Å for O and 1.6 Å for Ge", "hse06_gap_eV": 0.66, "r2scan_rvv10_gap_without_spin_orbit_coupling_eV": 0.51, "spin_orbit_coupling_included": true, "bare_ionisation_energy_eV": 1.94, "bare_electron_affinity_eV": 1.28}, "film": {"formula": "LaOF", "space_group": "P4/nmm", "lattice_lengths_A": [4.059, 4.059, 5.797], "face": "(100)", "cells_in_the_ending": 1, "outer_planes_before_relaxing": "LaOF, LaOF at 2.0 Å", "on_the_relaxed_bare_face": "each element's outermost atom lies at a depth of 0.0 Å for O, 0.0 Å for F and 0.1 Å for La", "note": "The lattice lengths are the unstrained crystal's, and the bare levels the strained film's.", "hse06_gap_eV": 6.39, "r2scan_rvv10_gap_without_spin_orbit_coupling_eV": 5.02, "spin_orbit_coupling_included": true, "bare_ionisation_energy_eV": 5.83, "bare_electron_affinity_eV": -0.56}, "fit": "3 cells of LaOF(100) on 1 of Sr₃GeO(100), with [011] along [001], in 71.8 Å² and 151 atoms; the film is strained by +1.3% and +0.4% in the plane and −0.6% along its normal", "values": {"valence_offset_eV": -4.64, "conduction_offset_eV": 1.1, "work_of_separation_J_per_m2": 1.25, "shortest_distance_across_A": 2.37, "interface_dipole_eV": -0.75, "alignment": "straddling (type I), with the lower conduction edge in Sr₃GeO and the higher valence edge in Sr₃GeO"}, "standard_errors": {"work_of_separation_J_per_m2": 0.03, "interface_dipole_eV": 0.02}, "definitions": {"valence_offset_eV": "The film's valence edge less the substrate's.", "conduction_offset_eV": "The film's conduction edge less the substrate's.", "work_of_separation_J_per_m2": "The energy to part the interface into two relaxed slabs, with the film still strained.", "shortest_distance_across_A": "The shortest distance between an atom of the substrate and one of the film.", "interface_dipole_eV": "How far joining raises the film's levels against the substrate's, from where a common vacuum level puts them.", "standard_errors": "Rough allowances for tied endings, a field in a slab, charge in r²SCAN's bands or a semimetal's gap on the k-mesh. They aren't statistical, and leave out the method's own error."}, "search": ["the learned potential PET-MAD, with D3's dispersion, relaxed 48 placings of 2 pairs of endings, and has a work of separation of 1.39 J/m² for this one", "Sr₃GeO ends, before relaxing and in one cell of its face, in Sr, Sr at 0.3 Å, Sr₂Ge₂O₂ at 2.0 Å (the cut goes through a plane of Sr₂, and leaves it partly filled, with Sr)", "LaOF ends, before relaxing and in one cell of its face, in LaOF, LaOF at 2.0 Å"], "other_endings": ["in the same DFT with Sr₃GeO ending in Sr₂, Sr₂Ge₂O₂ at 1.6 Å, which ranks 0.00 J/m² behind: valence offset −4.64 eV, conduction offset +1.09 eV, dipole −0.79 eV and work of separation 1.20 J/m², with a bare ionisation energy of 1.98 eV for Sr₃GeO and O–Sr nearest across (its joined cell's furthest atom, of Sr, moved 2.79 Å; less sure, for a rearranged joined cell)", "another pair of endings ties with the first, in this ranking or in the potential's alone, so its values could have come first"], "bonding": "shortest distance across 2.37 Å (O–Sr, the film's atom first); contacts within 1.17 times their covalent radii and 0.7 Å of both atoms' shortest: O–Sr 4.2 per nm² at 2.37–2.50 Å, F–Sr 4.2 per nm² at 2.38–2.65 Å, La–O 1.4 per nm² at 2.86 Å, La–Ge 1.4 per nm² at 3.14 Å, La–Sr 1.4 per nm² at 3.88 Å", "structure": {"cell_A": [[7.128, 0.0, 0.0], [0.0, 10.069, 0.0], [0.0, 0.0, 56.0]], "symbols": "Sr Sr Ge Sr O O Sr Ge Sr Sr Sr Sr Ge Sr O O Sr Ge Sr Sr Sr Sr Ge Sr O O Sr Ge Sr Sr Sr Sr Ge Sr O O Sr Ge Sr Sr Sr Sr Ge Sr O O Sr Ge Sr Sr Sr Sr Ge Sr O O Sr Ge Sr Sr Sr Sr Ge Sr O O Sr Ge Sr Sr La O F La O F La O F La O F La O F La O F La O F La O F La O F La O F La O F La O F La O F La O F La O F La O F La O F La O F La O F La O F La O F La O F La O F La O F La O F La O F La O F", "substrate_atoms": 70, "positions_from_the_learned_potential_A": [[6.18, 5.04, 7.12], [1.11, 0.03, 7.18], [0.1, 7.49, 8.64], [3.78, 2.51, 8.34], [3.23, 10.05, 8.43], [4.01, 5.01, 8.36], [3.36, 7.48, 8.32], [0.01, 2.48, 8.67], [5.47, 9.83, 9.94], [5.32, 5.29, 10.35], [1.97, 0.21, 10.52], [1.79, 4.81, 10.19], [3.59, 7.58, 11.92], [6.76, 2.49, 11.99], [7.1, 10.06, 12.05], [0.01, 5.02, 12.05], [0.38, 7.55, 12.06], [3.53, 2.58, 12.11], [5.17, 9.77, 13.63], [5.17, 5.33, 13.63], [1.61, 0.29, 13.98], [1.61, 4.74, 13.98], [7.1, 7.55, 15.47], [3.97, 2.52, 15.54], [3.56, 0.0, 15.58], [3.56, 5.03, 15.58], [3.16, 7.55, 15.63], [0.03, 2.52, 15.7], [5.52, 9.77, 17.19], [5.52, 5.33, 17.19], [1.95, 0.29, 17.53], [1.95, 4.74, 17.53], [3.59, 7.55, 19.02], [6.72, 2.52, 19.1], [0.0, 0.0, 19.14], [0.0, 5.03, 19.14], [0.41, 7.55, 19.19], [3.54, 2.52, 19.26], [5.17, 9.77, 20.75], [5.17, 5.33, 20.75], [1.61, 0.29, 21.09], [1.61, 4.74, 21.09], [7.1, 7.55, 22.58], [3.97, 2.52, 22.66], [3.56, 0.0, 22.7], [3.56, 5.03, 22.7], [3.16, 7.55, 22.74], [0.03, 2.52, 22.82], [5.52, 9.77, 24.31], [5.52, 5.33, 24.31], [1.95, 0.29, 24.65], [1.95, 4.74, 24.65], [3.62, 7.52, 26.14], [6.78, 2.53, 26.14], [7.13, 0.04, 26.23], [0.06, 4.99, 26.25], [0.3, 7.55, 26.36], [3.58, 2.5, 26.21], [5.11, 0.07, 27.78], [5.42, 5.02, 28.24], [1.62, 0.32, 28.36], [1.89, 4.57, 27.98], [0.05, 7.59, 29.5], [3.68, 2.58, 30.63], [3.64, 9.99, 29.84], [3.41, 5.07, 29.97], [3.38, 7.55, 29.42], [7.03, 2.58, 29.67], [5.79, 9.71, 31.01], [1.21, 5.38, 31.09], [6.98, 2.45, 48.81], [4.88, 3.49, 48.88], [7.12, 5.07, 48.85], [1.35, 6.03, 47.0], [5.94, 1.72, 46.92], [1.18, 3.39, 46.9], [6.93, 2.43, 44.85], [4.73, 3.39, 44.89], [7.1, 5.06, 44.89], [1.32, 6.02, 42.87], [5.9, 1.69, 42.87], [1.16, 3.38, 42.87], [6.93, 2.41, 40.85], [4.73, 3.38, 40.85], [7.09, 5.05, 40.85], [1.32, 6.02, 38.83], [5.9, 1.69, 38.83], [1.16, 3.38, 38.83], [6.92, 2.43, 36.86], [4.73, 3.4, 36.79], [7.11, 5.07, 36.77], [1.36, 6.04, 34.83], [5.87, 1.7, 34.81], [1.19, 3.35, 34.79], [6.97, 2.44, 32.89], [4.73, 3.39, 32.71], [7.01, 4.99, 33.03], [2.23, 9.17, 48.81], [0.12, 0.14, 48.88], [2.37, 1.72, 48.85], [3.73, 2.68, 47.0], [1.19, 8.44, 46.92], [3.55, 0.03, 46.9], [2.18, 9.14, 44.85], [7.11, 0.03, 44.89], [2.35, 1.7, 44.89], [3.69, 2.66, 42.87], [1.15, 8.4, 42.87], [3.53, 0.02, 42.87], [2.18, 9.12, 40.85], [7.1, 0.02, 40.85], [2.34, 1.69, 40.85], [3.69, 2.66, 38.83], [1.15, 8.4, 38.83], [3.53, 0.02, 38.83], [2.19, 9.15, 36.85], [7.11, 0.02, 36.79], [2.35, 1.69, 36.78], [3.7, 2.65, 34.76], [1.17, 8.39, 34.75], [3.49, 0.0, 34.69], [2.09, 9.1, 32.76], [0.04, 0.1, 32.88], [2.38, 1.69, 32.66], [4.6, 5.81, 48.81], [2.5, 6.85, 48.88], [4.75, 8.43, 48.85], [6.1, 9.39, 47.0], [3.57, 5.08, 46.92], [5.93, 6.74, 46.9], [4.56, 5.78, 44.85], [2.36, 6.74, 44.89], [4.72, 8.42, 44.89], [6.07, 9.37, 42.87], [3.52, 5.04, 42.87], [5.91, 6.73, 42.87], [4.55, 5.76, 40.85], [2.35, 6.73, 40.85], [4.71, 8.41, 40.85], [6.07, 9.37, 38.83], [3.52, 5.04, 38.83], [5.91, 6.73, 38.83], [4.57, 5.77, 36.84], [2.38, 6.75, 36.8], [4.71, 8.43, 36.79], [6.06, 9.36, 34.83], [3.56, 5.07, 34.73], [5.87, 6.77, 34.73], [4.56, 5.75, 32.76], [2.41, 6.72, 32.7], [4.63, 8.42, 32.71]], "relaxed_positions_A": [[6.18, 5.04, 7.12], [1.11, 0.03, 7.18], [0.1, 7.49, 8.64], [3.78, 2.51, 8.34], [3.23, 10.05, 8.43], [4.01, 5.01, 8.36], [3.36, 7.48, 8.32], [0.01, 2.48, 8.67], [5.47, 9.83, 9.94], [5.32, 5.29, 10.35], [1.97, 0.21, 10.52], [1.79, 4.81, 10.19], [3.59, 7.58, 11.92], [6.76, 2.49, 11.99], [7.1, 10.06, 12.05], [0.01, 5.02, 12.05], [0.38, 7.55, 12.06], [3.53, 2.58, 12.11], [5.17, 9.77, 13.63], [5.17, 5.33, 13.63], [1.61, 0.29, 13.98], [1.61, 4.74, 13.98], [7.1, 7.55, 15.47], [3.97, 2.52, 15.54], [3.56, 0.0, 15.58], [3.56, 5.03, 15.58], [3.16, 7.55, 15.63], [0.03, 2.52, 15.7], [5.52, 9.77, 17.19], [5.52, 5.33, 17.19], [1.95, 0.29, 17.53], [1.95, 4.74, 17.53], [3.59, 7.55, 19.02], [6.72, 2.52, 19.1], [0.0, 0.0, 19.14], [0.0, 5.03, 19.14], [0.41, 7.55, 19.19], [3.54, 2.52, 19.26], [5.17, 9.77, 20.75], [5.17, 5.33, 20.75], [1.61, 0.29, 21.09], [1.61, 4.74, 21.09], [7.1, 7.55, 22.58], [3.97, 2.52, 22.66], [3.56, 0.0, 22.7], [3.56, 5.03, 22.7], [3.16, 7.55, 22.74], [0.03, 2.52, 22.82], [5.52, 9.77, 24.31], [5.52, 5.33, 24.31], [1.95, 0.29, 24.65], [1.95, 4.74, 24.65], [3.62, 7.51, 26.2], [6.77, 2.52, 26.12], [7.12, 0.04, 26.24], [0.05, 4.99, 26.27], [0.3, 7.55, 26.32], [3.57, 2.5, 26.28], [5.12, 0.05, 27.78], [5.41, 5.03, 28.21], [1.62, 0.32, 28.36], [1.88, 4.58, 27.98], [0.01, 7.58, 29.44], [3.68, 2.55, 30.58], [3.62, 9.98, 29.91], [3.42, 5.1, 30.09], [3.37, 7.55, 29.42], [7.02, 2.58, 29.72], [5.8, 9.67, 31.01], [1.16, 5.42, 31.08], [7.01, 2.46, 48.77], [4.9, 3.5, 48.84], [7.15, 5.08, 48.81], [1.38, 6.04, 46.95], [5.97, 1.73, 46.88], [1.2, 3.39, 46.86], [6.96, 2.43, 44.81], [4.76, 3.39, 44.85], [7.13, 5.07, 44.85], [1.34, 6.02, 42.83], [5.92, 1.7, 42.83], [1.18, 3.38, 42.83], [6.96, 2.42, 40.81], [4.75, 3.38, 40.81], [7.12, 5.06, 40.81], [1.34, 6.02, 38.79], [5.92, 1.7, 38.79], [1.18, 3.38, 38.79], [6.95, 2.43, 36.79], [4.76, 3.41, 36.78], [7.13, 5.08, 36.76], [1.37, 6.05, 34.77], [5.88, 1.69, 34.8], [1.22, 3.36, 34.79], [6.99, 2.44, 32.85], [4.72, 3.36, 32.7], [7.01, 4.99, 33.04], [2.25, 9.17, 48.77], [0.15, 0.14, 48.84], [2.4, 1.72, 48.81], [3.75, 2.68, 46.95], [1.22, 8.44, 46.88], [3.58, 0.04, 46.86], [2.21, 9.15, 44.81], [7.13, 0.04, 44.85], [2.37, 1.71, 44.85], [3.72, 2.67, 42.83], [1.17, 8.41, 42.83], [3.56, 0.03, 42.83], [2.2, 9.13, 40.81], [7.13, 0.03, 40.81], [2.36, 1.7, 40.81], [3.72, 2.67, 38.79], [1.17, 8.41, 38.79], [3.56, 0.03, 38.79], [2.22, 9.16, 36.78], [7.14, 0.03, 36.78], [2.37, 1.7, 36.79], [3.71, 2.65, 34.72], [1.19, 8.4, 34.74], [3.52, 0.01, 34.73], [2.14, 9.14, 32.73], [0.04, 0.08, 32.88], [2.4, 1.67, 32.73], [4.63, 5.82, 48.77], [2.53, 6.86, 48.84], [4.77, 8.44, 48.81], [6.13, 9.4, 46.95], [3.59, 5.09, 46.88], [5.95, 6.75, 46.86], [4.58, 5.79, 44.81], [2.38, 6.75, 44.85], [4.75, 8.42, 44.85], [6.09, 9.38, 42.83], [3.55, 5.05, 42.83], [5.94, 6.74, 42.83], [4.58, 5.77, 40.81], [2.38, 6.74, 40.81], [4.74, 8.41, 40.81], [6.09, 9.38, 38.79], [3.55, 5.05, 38.79], [5.94, 6.74, 38.79], [4.6, 5.78, 36.76], [2.4, 6.76, 36.78], [4.74, 8.43, 36.8], [6.08, 9.35, 34.78], [3.56, 5.07, 34.7], [5.89, 6.77, 34.74], [4.55, 5.7, 32.65], [2.41, 6.75, 32.68], [4.64, 8.45, 32.77]], "largest_force_eV_per_A": 0.02}, "notes_on_the_results": {"warnings": ["Sr₃GeO's bare levels, and so the dipole, are those of its partly filled plane, and may be far from a real surface's. So may the line-up, where the crystals hardly bond.", "The joined cell has rearranged, moving an atom of Sr in Sr₃GeO by 1.2 Å, and another search could end elsewhere."]}, "run_times": ["structure search with the learned potential PET-MAD and D3 (151 atoms): 335 s on 16 vCPUs (AMD EPYC).", "r²SCAN+rVV10 potentials and edges of a bulk crystal in our DFT code, 2 runs (6 to 20 atoms): 4 to 9 s each on 16 vCPUs (AMD EPYC).", "HSE06 band edges of a bulk crystal in our DFT code (20 atoms): 9 s on 60 vCPUs (AMD EPYC).", "HSE06 band edges of a bulk crystal in our DFT code (6 atoms): 8 s on 16 vCPUs (AMD EPYC).", "r²SCAN+rVV10 relaxation of a slab in our DFT code, 2 runs (151 atoms): 1,619 to 2,018 s each on 16 vCPUs (AMD EPYC).", "r²SCAN+rVV10 single point of a slab in our DFT code, 5 runs (70 to 151 atoms): 29 to 168 s each on 16 vCPUs (AMD EPYC, Intel Xeon).", "r²SCAN+rVV10 relaxation of a slab in our DFT code, 3 runs (70 to 81 atoms): 45 to 178 s each on 16 vCPUs (AMD EPYC, Intel Xeon)."]}